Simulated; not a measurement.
{"formula": "V3As2", "space_group": "C2/m", "property": "plasma frequency and Fermi velocity", "method": {"name": "r²SCAN", "program": "The DFT code and BoltzTraP2 26.3.1", "known_error": "In our tests on 28 metals, its plasma frequencies missed the measured ones by 13% in the median and were mostly too high, most of all in the magnets Fe and FeSn, at 1.7 and 2.6 times the measured."}, "notes": ["BoltzTraP2 interpolated the bands from 3820 irreducible k-points. The sums over the Fermi surface are at 300 K, without spin–orbit coupling. The plasma frequency is Drude's, unscreened. All electrons are taken to have one mean free path λ, which isn't calculated. Correlations that make electrons heavier are left out.", "These are the figures of the magnetic order that is given, and can change much with that order.", "The remaining notes are on the crystal's structure and ground state.", "r²SCAN can give a metal moments that are too large, or that the real one lacks, and can choose the wrong order.", "r²SCAN's large moments on V made several metals' volumes over 5% too large in our tests."], "values": {"plasma_frequency_eV": 1.57, "rms_fermi_velocity_1e5_m_per_s": 1.77, "resistivity_times_mean_free_path_1e-16_ohm_m2": 38.1, "lowest_plasma_frequency_eV": 1.25, "highest_plasma_frequency_eV": 1.78, "resistivity_times_mean_free_path_along_best_axis_1e-16_ohm_m2": 30.9, "resistivity_times_mean_free_path_along_worst_axis_1e-16_ohm_m2": 52.5}, "structure": {"cell": {"a": 13.179, "b": 3.351, "c": 9.252, "beta": 131.83}, "sites": [["V", "2a", 0, 0, 0], ["V", "2d", 0, 0.5, 0.5], ["V", "4i", 0.1107, 0, 0.4165], ["V", "4i", 0.1987, 0, 0.8223], ["As", "4i", 0.2429, 0, 0.315], ["As", "4i", 0.4407, 0, 0.1575]], "relaxed_in": "r²SCAN", "starting_structure": "a guess, made by putting other elements into another crystal's structure, and relaxing or resizing it with learned potentials"}, "ground_state": {"method": "r²SCAN", "program": "dft", "energy_above_hull_meV_per_atom": 2, "magnetic_order": "antiferromagnetic"}, "notes_on_the_results": {"notes": ["The plasma frequency is 1.78 eV along b, 1.64 at 17° from the normal to the bc plane and 1.25 at 17° from c, with a root mean square of 1.57. On their own k-mesh, these sums have 0.46 states per eV and atom at the Fermi level.", "The resistivity times λ is 30.9 × 10⁻¹⁶ Ω m² along b, 36.5 at 12° from the normal to the bc plane and 52.5 at 12° from c, with a harmonic mean of 38.1."]}, "run_times": {"this_property": ["r²SCAN single point with band energies, 18 runs (20 atoms, 324 k-points, spin-polarised): from 59 s (bands at 195 k-points) to 4.5 min (bands at 477 k-points) on 16 vCPUs, summing to 43 min.", "BoltzTraP2, band interpolation and Boltzmann transport, 4 runs (20 atoms, 20 bands): from 4 s (78 irreducible k-points) to 11 s (1,400 irreducible k-points) on 4 vCPUs (AMD EPYC), summing to 24 s.", "BoltzTraP2, band interpolation and Boltzmann transport (20 atoms, 20 bands, 3,820 irreducible k-points): 42 s on 32 vCPUs (AMD EPYC).", "Together these used 12 vCPU-hours."]}}